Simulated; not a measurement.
{"formula": "RuAs3O9", "space_group": "P-1", "property": "Bader charges", "method": {"name": "r²SCAN, with Bader's analysis of the density", "program": "our DFT code", "known_error": "In our tests on over 100 crystals, our DFT code's and VASP's mean charges of an element differed by 0.01 e in the median, and by about 0.3 e at most, in perchlorates, where our DFT code's match a calculation with all the electrons."}, "notes": ["Sites are numbered by element in the order of the structure's list, and are given only where an element's atoms differ by 0.05 e or more.", "A Bader charge is not an oxidation state: in a salt it's usually smaller, and in an alloy it also counts how the atoms share the space.", "Our own script averages the atoms' charges, and gives any maximum of the density on a bond between two like atoms of a non-metal or metalloid to those atoms.", "The remaining notes are on the crystal's structure and ground state.", "r²SCAN can choose the wrong magnetic order, or give one to a crystal that really has none."], "caution": "The crystal's structure or ground state is in some doubt; see the notes after the results.", "values": {"mean_charges_e": {"Ru": 1.7, "As": 2.8, "O": -1.12}, "charges_of_unlike_sites_e": {"O1": -1.08, "O2": -1.09, "O3": -1.08, "O4": -1.08, "O5": -1.11, "O6": -1.1, "O7": -1.17, "O8": -1.19, "O9": -1.18}, "mean_basin_volumes_Å3": {"Ru": 11.9, "As": 8.1, "O": 16.1}}, "structure": {"cell": {"a": 5.264, "b": 7.535, "c": 10.504, "alpha": 97.38, "beta": 92.92, "gamma": 92.53}, "sites": [["Ru", "1a", 0, 0, 0], ["Ru", "1g", 0, 0.5, 0.5], ["As", "2i", 0.2295, 0.3102, 0.2285], ["As", "2i", 0.4657, 0.039, 0.8212], ["As", "2i", 0.4931, 0.3403, 0.6361], ["O", "2i", 0.0727, 0.2544, 0.0871], ["O", "2i", 0.0679, 0.3006, 0.3595], ["O", "2i", 0.1569, 0.0669, 0.841], ["O", "2i", 0.1786, 0.3648, 0.6281], ["O", "2i", 0.3286, 0.8834, 0.058], ["O", "2i", 0.3384, 0.6486, 0.4917], ["O", "2i", 0.3695, 0.5238, 0.2259], ["O", "2i", 0.4603, 0.8702, 0.3185], ["O", "2i", 0.5005, 0.1851, 0.2379]], "relaxed_in": "r²SCAN", "starting_structure": "a guess, made by putting other elements into another crystal's structure, and relaxing or resizing it with learned potentials"}, "ground_state": {"method": "r²SCAN", "program": "our DFT code", "energy_above_hull_meV_per_atom": 67, "magnetic_order": "ferrimagnetic"}, "notes_on_the_results": {"notes": ["The basins leave out 12% of the cell, where the density is under 0.001 electrons per bohr³.", "The remaining notes are on the crystal's structure and ground state.", "Its opposed Ru moments are equal, as in an antiferromagnet, and it counts as ferrimagnetic only because no symmetry relates their sites.", "Without a U, the gap in r²SCAN of a compound with moments on an open d shell can be several times too narrow.", "The ground state leaves out spin–orbit coupling, which is strong on Ru, and can change or remove the moments, and with them the order and any gap."]}, "run_times": {"this_property": ["Our DFT code, r²SCAN single point with Bader charges (26 atoms, 108 k-points, spin-polarised): 1.7 min on 16 vCPUs (AMD EPYC)."]}}